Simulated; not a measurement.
{"formula": "RbMgAsS3", "space_group": "P2_1/m", "property": "effective masses", "method": {"name": "r²SCAN+rVV10 without spin–orbit coupling or phonons, as the bare bands' conductivity masses, averaged over each edge's carriers at 300 K", "program": "The DFT code and BoltzTraP2 26.3.1", "known_error": "In our tests against HSE06 with spin–orbit coupling, r²SCAN's mean masses were 8% off for the electrons of 12 semiconductors and 13% off for the holes of nine, which were mostly too light."}, "notes": ["The layers lie in the bc plane.", "A carrier's mass is the harmonic mean over directions.", "The distance to the next band is the least at one k-point, among the states within 0.1 eV of the edge.", "Coordinates of k are in the reciprocal axes of the conventional cell.", "The remaining notes are on the crystal's structure and ground state.", "The gap in r²SCAN+rVV10 is typically 20 to 30% too narrow, by our tests."], "structure": {"cell": {"a": 8.766, "b": 3.918, "c": 9.73, "beta": 109.34}, "sites": [["Rb", "2e", 0.2128, 0.25, 0.2436], ["As", "2e", 0.6639, 0.25, 0.1086], ["Mg", "2e", 0.1041, 0.25, 0.6151], ["S", "2e", 0.1419, 0.25, 0.8784], ["S", "2e", 0.5453, 0.25, 0.867], ["S", "2e", 0.807, 0.25, 0.4809]], "relaxed_in": "r²SCAN+rVV10", "starting_structure": "a guess, made by putting other elements into a known structure and scaling its cell"}, "values": {"electron_mass_mₑ": 0.46, "electron_masses_by_direction_mₑ": {"along b": 0.16, "at 3° from a": 2.9, "at 3° from the normal to the ab plane": 38}, "electron_mass_within_layers_mₑ": 0.32, "electron_density_of_states_mass_mₑ": 1.5, "effective_density_of_conduction_states_at_300_K_per_cm3": 4.6e+19, "conduction_bottom_at": "zone-boundary point k = (0.5, 0, 0)", "distance_to_the_next_conduction_band_eV": 0.9, "hole_mass_mₑ": 1.2, "hole_masses_by_direction_mₑ": {"along b": 0.44, "at 6° from a": 3.7, "at 6° from the normal to the ab plane": 20}, "hole_mass_within_layers_mₑ": 0.86, "hole_density_of_states_mass_mₑ": 4.2, "effective_density_of_valence_states_at_300_K_per_cm3": 2.2e+20, "valence_top_at": "near k = (0, 0.22, 0.09)", "distance_to_the_next_valence_band_eV": 0.09}, "ground_state": {"method": "r²SCAN+rVV10", "program": "dft", "energy_above_hull_meV_per_atom": 114, "magnetic_order": "none"}, "run_times": {"this_property": ["r²SCAN+rVV10 single point with band energies, 6 runs (12 atoms, 36 k-points): from 5 s (bands at 255 k-points) to 27 s (bands at 320 k-points) on 16 vCPUs, summing to 95 s.", "r²SCAN+rVV10 single point with band energies (12 atoms, 36 k-points, bands at 1 k-point): 12 s on 4 vCPUs (Intel Xeon).", "BoltzTraP2, band interpolation and Boltzmann transport (12 atoms, 3 bands, 797 irreducible k-points): 38 s on 4 vCPUs (Intel Xeon).", "Together these used 29 vCPU-minutes."]}}